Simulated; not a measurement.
{"material": "P4/mmm FePt(001) on Fm-3m ThO₂(110)", "family": "metals on semiconductors and insulators", "design": {"substrate": "ThO2", "film": "FePt", "fit": 1}, "method": "Our DFT code. r²SCAN+rVV10 with PAW at 480 eV and a dipole correction, on two stoichiometric slabs that meet at one interface, in vacuum. A metal's slab is about 12 Å thick, and another's about 18 to 22 Å, or less in the densest crystals. The learned potential PET-MAD, with D3, thins the strained film, relaxes each slab's far face, and searches the placings of a few stored endings. It moves a magnetic metal, and some other magnets, only as a whole, and those thin as a usual metal does. For up to three pairs of endings, DFT then relaxes up to 6 Å on each side of the interface, with the rest of the film rigid, and the same atoms of each slab alone. The values are those of the pair with the highest work of separation less the cost of its two cuts, which is the potential's less what the bare slabs gain in DFT. Band edges are the unstrained bulk crystals' in HSE06, plus spin–orbit shifts from r²SCAN in VASP where an element is as heavy as Cu (in a magnet, only with Se, Br, Te or I). They are lined up by the atoms' potentials in each slab's middle, and followed to the interface along any field there. Where a metal's carriers enter r²SCAN's own bands, they are read just behind the relaxed atoms. The crystals were relaxed once beforehand in VASP's r²SCAN+rVV10, and PET-MAD ranked their faces.", "check_against_measurements": {"summary": "The barriers were compared with published measurements on 249 pairs, whatever face was measured and with a pair's two barriers related by its measured gap, and were 0.45 eV off for electrons and 0.53 for holes (root mean square), with the largest misses on wide gaps. Their differences between two substrates under one metal beat predicting none, though for electrons only narrowly without the gaps of over 5 eV, but those between two metals on one substrate didn't: they were 0.44 eV off against 0.38, though 70% of those measured at 0.2 eV or more had the right sign. The works were compared with those of 62 pairs, mostly from liquid drops on ceramics or glass and then raised by 28% (the median by which the solid metals' calculated surface energies exceed their liquids' measured surface tensions), and were 0.76 J/m² too high on average, most of all on nitrides, SiC and diamond, and their differences were worse than predicting none (1.04 against 0.54 J/m²). The dipole is unchecked. Where two metals' barriers were calculated to differ by 0.65 eV or more, the measured difference was typically a third of that, so a ranking of metals is the calculation's, and may not hold in real contacts. The 25 electron barriers that were calculated at 0.6 eV or less, with 1.5 eV or more for holes, were 0.5 eV too low on average. About a fifth of the library was added after this comparison: most of its magnets, ordered alloys and semimetals, every crystal of over 24 atoms, and those with Pr, Nd or a noble gas. Eleven electron barriers with those metals, seven of them Cr's, were then 0.77 eV off, or 0.43 without Cr on BN, which was 2.2 eV too low. Three more were stopped unfinished.", "properties": {"electron barrier": {"bar": "missed, with an error in a change of substrate of 0.63 eV, against a bar of 0.40 and 1.31 for predicting no change", "least_change_taken_as_resolved": "0.65 eV"}, "hole barrier": {"bar": "missed, with an error in a change of substrate of 0.80 eV, against a bar of 0.40 and 1.71 for predicting no change", "least_change_taken_as_resolved": "0.8 eV"}}, "failed": {"a barrier's change between two metals on one substrate": "an error of 0.44 eV, against a bar of 0.40 and 0.38 for predicting no change", "work of separation": "an error in a change of 1.04 J/m², against a bar of 0.45 and 0.54 for predicting no change"}}, "known_limit": "Against measurements of liquid metals on crystals with a gap, this method's works of separation did worse than predicting no change. They are those of ideal, clean faces, and can be many times the measured ones, above all on diamond, SiC and nitrides. Our DFT code often warns that a k-mesh, which is shifted off Γ, lacks the crystal's symmetry. For 107 bulk crystals with that warning, the HSE06 gaps were within 0.1 eV of VASP's. Its effect on the slabs is untested.", "no_result": "The electrons did not reach self-consistency.", "run_times": ["structure search with the learned potential PET-MAD and D3 (108 atoms): 127 s on 16 vCPUs (Intel Xeon).", "r²SCAN+rVV10 potentials and edges of a bulk crystal in our DFT code (3 atoms): 4 s on 16 vCPUs (AMD EPYC).", "HSE06 band edges of a bulk crystal in our DFT code (3 atoms): 6 s on 16 vCPUs (AMD EPYC).", "r²SCAN+rVV10 relaxation of a slab in our DFT code, with no result: 6,399 s on 16 vCPUs (AMD EPYC).", "r²SCAN+rVV10 relaxation of a slab in our DFT code, 4 runs (48 to 108 atoms): 56 to 1,617 s each on 16 vCPUs (AMD EPYC).", "r²SCAN+rVV10 single point of a slab in our DFT code, 3 runs (48 to 60 atoms): 30 to 66 s each on 16 vCPUs (AMD EPYC).", "r²SCAN+rVV10 single point of a slab in our DFT code (108 atoms): 748 s on 60 vCPUs (Intel Xeon)."]}